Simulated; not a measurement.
{"property": "local vibrational modes of a defect", "host": "zinc-blende GaP", "formula": "GaP", "defect": "N on a site of P paired with an interstitial H", "symbol": "N_P–H_i", "charge": "0", "space_group_of_the_host": "F-43m", "series": ["Local modes of an interstitial H paired with another defect, in zinc-blende GaP", "Local modes of N_P–H_i in zinc-blende GaP, by charge", "Local modes of N_P–H_i(0) across hosts"], "method": "Every value is calculated by DFT, and not measured, in the plane-wave PAW program VASP 6.6.1, and is in the meta-GGA r²SCAN unless it's under another method's name. The cell has 64 sites, on the lattice of r²SCAN in our DFT code, with a shifted 2×2×2 k-mesh, a cutoff of 500 eV and the PAW files Ga_d_GW, H_GW, N_GW_new and P_GW. Each run began with a rough one in PBEsol. The form and spin that it starts from were the lowest at this charge in HSE06, in a search of many sites, shapes and spins in our DFT code, on an earlier build, in which this charge is stable for some Fermi levels. That leaves out states whose carrier spreads into the host's bands. Such a search misses a lower form in about 4% of cases. r²SCAN relaxed that start, and moved each light atom (H#2 and N#1) by ±0.02 Å along three axes. The other force constants began as the perfect supercell's in r²SCAN, with guessed springs for new bonds. Those that a local mode needs were then calculated, by further moves along it, until at least 95% of it lay along calculated moves. That analysis is by our own code. To compare methods, r²SCAN, the screened hybrid HSE06 and the GGAs PBEsol and RPBE were each set to relax the defect in a cell of 64 sites with one k-point, and to move it there along the highest of those modes, up to three (only the highest of a degenerate set), allowing for a small change in their shape. All keep that one lattice. Each method's own would change its values. A stretch's anharmonic levels solve Schrödinger's equation on r²SCAN's curve along that mode alone. That leaves out its coupling to bends, rotation and the neighbours' own motion, which matters most for H between two atoms or in a strong hydrogen bond. There is no dispersion term, spin–orbit coupling, temperature or zero-point expansion of the lattice.", "lab_check": "For modes of H, r²SCAN passed a check against 43 measured lines, mostly stretches, in Si, Ge, III–V and II–VI compounds and oxides. Taking the anharmonic fundamental where one is given, it was 3.3% off on average and 12% at worst, and its changes between defects in one host were 15% off, with the right sign in all 61 that were over 3%. Ten of those stretches have only a harmonic value, which was 5% too high on average. With the same anharmonic shifts, HSE06 was about 4% off (mostly too high), PBEsol 6% (mostly too low) and RPBE 3%. For modes of heavier atoms, r²SCAN passed a check against 45 measured lines in semiconductors, with none in an oxide. It found no mode for one. Its harmonic values of the rest were 2.0% off on average and 9% at worst, and its changes between defects in one host were 8% off, with the right sign in 269 of the 270 that were over 3%. HSE06 was about 2% off, and PBEsol and RPBE 3 to 4% too low. Over both H and heavier atoms, 45 isotope shifts were 4.6% off. Most of the measured lines were read in abstracts, reviews and tables, and no mode in a gap of the host's bands was among them.", "known_error": "No larger cell was tried in this host. In silicon, a cell of this size with this k-mesh mostly gave wavenumbers up to 3% lower than one of 216 sites, and another structure for H beside Pt or Ag. Harder PAW files at 950 eV changed 115 defects' modes by 0.5% on average and 7% at most. Moving every atom changed three defects' by at most 0.2%. A mode near a band's edge can count as local in one cell and not in another, and one can be missed if it's weakly localised, above all in a gap, or if it lies mostly on a displaced neighbour. Under 1,000 cm⁻¹ HSE06's values, which come from its forces, are now and then rough. ", "definitions": "A local mode here lies outside the perfect crystal's phonon bands (over 1% above their top, or in a gap and 2.5% clear of them), and has at least 30% of its kinetic energy on the light atoms and their neighbours. The defect's other atoms may have modes of their own, which are given apart, and only where they were calculated and lie over 2% above the bands. The point group is that of the atoms within about 3 Å of the defect, to 0.05 Å. Modes that it makes degenerate are given as one, at their mean, since the cell's shape and its k-points can split them, and can lower the point group too. Wavenumbers are harmonic unless they're called anharmonic, and are for each element's commonest isotope. Whether a mode shows in infrared absorption or Raman scattering isn't calculated. A light atom's force constants and own wavenumbers are with every other atom held, along its three principal axes, and aren't lines of a spectrum. Its quartiles are those of the wavenumbers among which its kinetic energy along that axis is shared once all atoms move. Inside the host's bands these are rough, since they rest mostly on the perfect crystal's force constants, and are no sharp lines. A small v is a vacancy.", "structure_in_r²SCAN": {"shape": "One N lies 0.52 Å from a 4-fold site of P, with 1 H at 1.05 Å and 3 Ga at 2.04 Å. One H lies between the sites, with 1 N at 1.05 Å and 4 Ga at 2.09 to 2.44 Å. Those two atoms are 1.05 Å apart.", "point_group": "C3v", "atoms_Å": {"N#1": "0.000 0.000 0.000", "H#2": "0.606 0.604 -0.605", "Ga#3": "-1.018 1.441 1.019", "Ga#4": "1.441 -1.019 1.020", "Ga#5": "-1.019 -1.020 -1.441", "Ga#6": "1.810 1.811 -1.810"}, "largest_force_left_eV/Å": 0.009}, "electrons_in_r²SCAN": {"net_spin_μB": 1, "moments_in_the_atoms'_spheres_μB": {"N#1": 0.09, "Ga#6": 0.24}, "least_gap_within_one_spin_at_the_k_point_eV": 0.89, "energies_of_other_net_spins_above_it_unrelaxed_with_64_sites_and_one_k_point_eV": {"3 μB": 2.31}}, "top_of_the_host's_phonon_bands_in_r²SCAN": "398 cm⁻¹, from the force constants of a perfect cell of 216 sites. Those lack the long-range field of the longest longitudinal optical waves, which may lie higher, or in a gap. Without that field a gap among the optical bands can also close, and a mode in it then isn't listed.", "local_modes": [{"r²SCAN_wavenumber_cm⁻¹": 2841, "degeneracy": 1, "lies": "614% above the host's phonon bands", "motion": "It mainly stretches N#1–H#2.", "shares_of_its_kinetic_energy": {"H#2": 0.93, "N#1": 0.07}, "moves_for_a_longest_of_1": {"N#1": "-0.04 -0.04 0.04", "H#2": "0.58 0.58 -0.58"}, "changes_of_bonds_with_those_moves": {"N#1–H#2": 1.07}, "direction_of_H#2's_move": "0° from a ⟨111⟩ direction", "isotopes_in_r²SCAN": [{"change": "D in place of H at H#2", "wavenumber_cm⁻¹": 2076, "shift_cm⁻¹": -765.2, "ratio_of_H's_to_D's": 1.369}, {"change": "¹⁵N in place of ¹⁴N at N#1", "wavenumber_cm⁻¹": 2835, "shift_cm⁻¹": -6.2}], "anharmonic_in_r²SCAN": {"fundamental_cm⁻¹": 2459, "change_from_the_harmonic_%": -13.5, "first_overtone_cm⁻¹": 4470, "fundamental_with_D_cm⁻¹": 1878, "ratio_of_H's_to_D's": 1.309, "change_in_N#1–H#2_in_Å_and_energy_in_eV": ["-0.286 2.637", "-0.143 0.428", "0.000 0.000", "0.143 0.189", "0.286 0.489", "0.429 0.721", "0.572 0.924", "0.715 1.265"], "notes": ["So large a change makes both values rough."]}, "by_method_with_64_sites_and_one_k_point_cm⁻¹": {"r²SCAN": 2847, "HSE06": 2976, "PBEsol": 2794, "RPBE": 2829}, "methods'_range_as_%_of_their_mean": 6.3}, {"r²SCAN_wavenumber_cm⁻¹": 962, "degeneracy": 2, "split_in_this_cell_into_cm⁻¹": [962, 961], "lies": "142% above the host's phonon bands", "motion": "H#2 moves across its bond to N#1: a bend, or wag.", "shares_of_its_kinetic_energy": {"H#2": 0.95, "N#1": 0.05}, "isotopes_in_r²SCAN": [{"change": "D in place of H at H#2", "wavenumber_cm⁻¹": 703, "shift_cm⁻¹": -258.3, "ratio_of_H's_to_D's": 1.367}, {"change": "¹⁵N in place of ¹⁴N at N#1", "wavenumber_cm⁻¹": 960, "shift_cm⁻¹": -1.5}], "by_method_with_64_sites_and_one_k_point_cm⁻¹": {"r²SCAN": 957, "HSE06": 979, "PBEsol": 912, "RPBE": 917}, "methods'_range_as_%_of_their_mean": 7.1}, {"r²SCAN_wavenumber_cm⁻¹": 483, "degeneracy": 2, "split_in_this_cell_into_cm⁻¹": [483, 483], "lies": "21% above the host's phonon bands", "shares_of_its_kinetic_energy": {"N#1": 0.86, "H#2": 0.04, "Ga#3": 0.02, "Ga#4": 0.02, "Ga#5": 0.02}, "isotopes_in_r²SCAN": [{"change": "D in place of H at H#2", "wavenumber_cm⁻¹": 470, "shift_cm⁻¹": -13.1, "ratio_of_H's_to_D's": 1.028}, {"change": "¹⁵N in place of ¹⁴N at N#1", "wavenumber_cm⁻¹": 469, "shift_cm⁻¹": -14.0}], "by_method_with_64_sites_and_one_k_point_cm⁻¹": {"r²SCAN": 485, "HSE06": 486, "PBEsol": 463, "RPBE": 471}, "methods'_range_as_%_of_their_mean": 4.7}, {"r²SCAN_wavenumber_cm⁻¹": 433, "degeneracy": 1, "lies": "9% above the host's phonon bands", "shares_of_its_kinetic_energy": {"N#1": 0.7, "H#2": 0.05}, "moves_for_a_longest_of_1": {"N#1": "0.58 0.58 -0.58", "H#2": "0.57 0.57 -0.57", "Ga#3": "-0.05 0.00 0.05", "Ga#4": "0.00 -0.05 0.05", "Ga#5": "-0.05 -0.05 0.00", "Ga#6": "-0.03 -0.03 0.03"}, "changes_of_bonds_with_those_moves": {"N#1–Ga#3": 0.22, "N#1–Ga#5": 0.22, "N#1–Ga#4": 0.22}, "direction_of_N#1's_move": "0° from a ⟨111⟩ direction", "isotopes_in_r²SCAN": [{"change": "D in place of H at H#2", "wavenumber_cm⁻¹": 423, "shift_cm⁻¹": -10.0, "ratio_of_H's_to_D's": 1.024}, {"change": "¹⁵N in place of ¹⁴N at N#1", "wavenumber_cm⁻¹": 423, "shift_cm⁻¹": -9.9}]}], "light_atoms_in_r²SCAN": [{"atom": "H#2", "neighbours_Å": {"N#1": 1.048}, "principal_axes": [{"axis": "-0.58 -0.58 0.58", "force_constant_eV/Å²": 28.0, "own_wavenumber_cm⁻¹": 2748, "quartiles_cm⁻¹": [2840, 2840, 2840]}, {"axis": "-0.71 0.71 -0.01", "force_constant_eV/Å²": 3.29, "own_wavenumber_cm⁻¹": 942, "quartiles_cm⁻¹": [960, 960, 960]}, {"axis": "0.40 0.41 0.82", "force_constant_eV/Å²": 3.28, "own_wavenumber_cm⁻¹": 941, "quartiles_cm⁻¹": [960, 960, 960]}], "harmonic_zero_point_energy_saved_by_D_meV": 82}, {"atom": "N#1", "neighbours_Å": {"H#2": 1.048, "Ga#3": 2.038, "Ga#5": 2.038, "Ga#4": 2.038}, "principal_axes": [{"axis": "-0.58 -0.58 0.58", "force_constant_eV/Å²": 35.4, "own_wavenumber_cm⁻¹": 829, "quartiles_cm⁻¹": [430, 430, 430]}, {"axis": "-0.05 0.73 0.68", "force_constant_eV/Å²": 12.8, "own_wavenumber_cm⁻¹": 499, "quartiles_cm⁻¹": [480, 480, 480]}, {"axis": "-0.81 0.37 -0.45", "force_constant_eV/Å²": 12.8, "own_wavenumber_cm⁻¹": 498, "quartiles_cm⁻¹": [480, 480, 480]}]}], "bonds_by_method_with_64_sites_and_one_k_point_Å": {"N#1–H#2": {"r²SCAN": 1.048, "HSE06": 1.04, "PBEsol": 1.059, "RPBE": 1.052}}, "host_crystal": {"primitive_cell_Å": ["2.7260 -2.7260 0.0000", "-2.7260 0.0000 -2.7260", "2.7260 2.7260 0.0000"], "supercell_matrices": {"64 sites": [[-2, -4, -2], [-2, 0, 2], [-2, 0, -2]]}}, "run_times": ["r²SCAN relaxation, force constants and local modes, in VASP, in the small cell, on a 2×2×2 k-mesh (65 atoms): 10,762 s on 32 vCPUs (AMD EPYC).", "r²SCAN relaxation and displacements, in VASP, in the small cell (65 atoms): 1,467 s on 16 vCPUs (Intel Xeon).", "HSE06 relaxation and displacements, in VASP, in the small cell (65 atoms): 4,088 s on 32 vCPUs (AMD EPYC).", "PBEsol relaxation and displacements, in VASP, in the small cell (65 atoms): 883 s on 16 vCPUs (Intel Xeon).", "RPBE relaxation and displacements, in VASP, in the small cell (65 atoms): 685 s on 16 vCPUs (AMD EPYC).", "r²SCAN single point at another spin, in VASP, in the small cell (65 atoms): 265 s on 16 vCPUs (AMD EPYC)."]}